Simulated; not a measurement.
{"material": "amorphous Si₆₃Al₂₁Ta₁₆ oxide", "family": "silicate, aluminate and oxynitride glasses", "design": {"Al": 21, "Mg": 0, "Sr": 0, "La": 0, "Y": 0, "Sc": 0, "Ta": 16, "Ti": 0, "nitrogen": 0}, "nominal_atomic_percent": {"Si": 21.18, "Al": 7.06, "Ta": 5.38, "O": 66.39}, "method": "One small cell of this glass, which a learned potential quenched from the melt. r²SCAN in the DFT code relaxed the atoms without spin, in a cell whose volume the potential had set, and HSE06 was run on the result. A gap lies between a cell's highest filled and lowest empty levels at Γ, so tail and defect states count. The formation energy is from the elements' crystals and O₂ and N₂ molecules, with no correction. The quench is many orders of magnitude faster than any real melt's, and the glass has no hydrogen or pores, so a deposited film may be denser or lighter. This composition may crystallise or unmix when it is really melted.", "check_against_measurements": "None of these values has been checked against measurements.", "atoms_in_the_cell": {"Al": 5, "O": 54, "Si": 17, "Ta": 5}, "shows_crystalline_order": false, "formation_energy_ev_per_atom": -2.933, "r2scan_gap_ev": 3.219, "hse06_gap_ev": 4.38, "relaxation": {"converged": true, "steps": 9, "energy_change_ev": -0.186, "largest_force_left_ev_per_angstrom": 0.043}, "structure_from_the_learned_potential": {"cubic_cell_side_angstrom": 10.775, "positions_angstrom": {"Al": [[8.587, 0.055, 1.345], [3.401, 10.322, 8.879], [7.92, 9.633, 9.0], [1.062, 0.73, 2.51], [7.533, 5.695, 2.064]], "O": [[2.514, 0.458, 1.623], [9.819, 7.394, 10.73], [2.895, 4.269, 6.777], [7.847, 1.729, 1.601], [1.217, 3.499, 8.782], [1.506, 2.18, 3.404], [9.41, 8.313, 4.589], [3.947, 4.489, 9.575], [5.425, 0.006, 5.517], [9.632, 3.352, 10.161], [7.722, 7.103, 2.995], [10.222, 1.051, 1.618], [2.82, 10.576, 5.216], [4.359, 4.58, 4.424], [1.708, 8.109, 0.085], [9.052, 6.114, 8.773], [10.233, 6.497, 6.352], [5.295, 0.803, 1.67], [3.016, 6.677, 7.8], [6.938, 8.811, 4.916], [7.504, 5.926, 0.258], [1.632, 10.251, 8.724], [0.946, 7.156, 4.166], [0.546, 6.323, 1.613], [0.773, 8.892, 6.0], [8.712, 4.315, 2.053], [6.684, 4.477, 8.965], [9.537, 9.527, 8.212], [4.015, 8.615, 9.149], [5.775, 5.159, 2.05], [2.929, 6.973, 2.287], [3.847, 0.499, 7.536], [4.867, 8.466, 6.61], [5.917, 3.107, 0.452], [5.492, 4.133, 6.675], [3.94, 0.411, 10.239], [6.975, 9.842, 7.505], [4.712, 6.531, 0.081], [5.561, 6.481, 8.054], [3.469, 3.685, 2.099], [0.447, 0.577, 6.072], [8.226, 9.715, 2.643], [0.742, 10.225, 3.633], [4.276, 9.318, 1.308], [3.997, 2.214, 5.525], [7.454, 8.063, 9.583], [0.732, 3.483, 1.398], [8.224, 10.548, 10.465], [5.875, 2.871, 3.069], [1.635, 4.854, 3.442], [10.263, 1.572, 8.456], [7.717, 5.513, 6.673], [9.806, 4.07, 7.5], [1.195, 5.904, 9.742]], "Si": [[6.139, 9.468, 6.186], [9.234, 5.586, 7.276], [4.37, 7.596, 7.891], [1.888, 3.499, 2.602], [3.953, 0.151, 1.025], [6.367, 5.172, 7.515], [4.01, 0.65, 5.964], [6.244, 2.085, 1.692], [10.683, 7.666, 5.285], [10.413, 3.168, 8.706], [4.143, 3.783, 5.849], [0.576, 6.912, 0.097], [8.43, 6.909, 10.023], [8.039, 8.515, 3.73], [1.52, 6.364, 2.904], [4.829, 4.12, 2.947], [1.246, 10.261, 5.138]], "Ta": [[9.683, 2.972, 1.207], [5.678, 4.829, 10.516], [0.101, 10.697, 7.826], [3.502, 7.794, 0.654], [2.47, 4.944, 8.552]]}}, "structure_relaxed_by_dft": {"cubic_cell_side_angstrom": 10.775, "positions_angstrom": {"Al": [[8.598, 0.024, 1.343], [3.367, 10.341, 8.858], [7.933, 9.637, 8.974], [1.062, 0.721, 2.517], [7.51, 5.694, 2.066]], "O": [[2.503, 0.448, 1.609], [9.833, 7.369, 10.768], [2.964, 4.263, 6.804], [7.85, 1.722, 1.57], [1.196, 3.541, 8.755], [1.526, 2.161, 3.419], [9.408, 8.274, 4.598], [3.966, 4.442, 9.567], [5.437, 0.013, 5.504], [9.635, 3.372, 10.163], [7.717, 7.097, 2.995], [10.221, 1.057, 1.631], [2.836, 10.577, 5.136], [4.371, 4.559, 4.418], [1.693, 8.125, 0.156], [9.091, 6.084, 8.802], [10.249, 6.501, 6.386], [5.281, 0.832, 1.611], [2.998, 6.688, 7.854], [6.938, 8.796, 4.935], [7.488, 5.917, 0.254], [1.595, 10.216, 8.762], [0.966, 7.139, 4.199], [0.554, 6.312, 1.662], [0.789, 8.897, 5.999], [8.677, 4.302, 2.058], [6.668, 4.523, 8.957], [9.522, 9.554, 8.124], [4.005, 8.636, 9.158], [5.744, 5.17, 2.049], [2.937, 6.979, 2.288], [3.783, 0.48, 7.488], [4.799, 8.5, 6.599], [5.958, 3.134, 0.421], [5.542, 4.128, 6.653], [3.927, 0.442, 10.206], [6.906, 9.818, 7.532], [4.699, 6.521, 0.063], [5.539, 6.513, 7.999], [3.458, 3.663, 2.102], [0.502, 0.572, 6.093], [8.236, 9.704, 2.656], [0.711, 10.224, 3.634], [4.281, 9.328, 1.254], [4.012, 2.207, 5.504], [7.505, 8.057, 9.577], [0.676, 3.487, 1.463], [8.277, 10.519, 10.456], [5.875, 2.863, 3.037], [1.679, 4.842, 3.479], [10.235, 1.592, 8.459], [7.722, 5.562, 6.684], [9.764, 4.058, 7.485], [1.281, 5.878, 9.852]], "Si": [[6.112, 9.468, 6.18], [9.234, 5.593, 7.286], [4.343, 7.63, 7.885], [1.885, 3.485, 2.632], [3.935, 0.174, 0.984], [6.359, 5.212, 7.494], [4.006, 0.631, 5.928], [6.256, 2.088, 1.665], [10.691, 7.673, 5.31], [10.404, 3.179, 8.691], [4.181, 3.762, 5.848], [0.594, 6.89, 0.145], [8.451, 6.901, 10.036], [8.034, 8.508, 3.744], [1.543, 6.353, 2.939], [4.82, 4.101, 2.937], [1.257, 10.262, 5.124]], "Ta": [[9.657, 2.964, 1.208], [5.666, 4.853, 10.505], [0.107, 10.721, 7.835], [3.487, 7.807, 0.654], [2.499, 4.954, 8.549]]}}, "run_times": ["a learned potential's quench at 7 K/ps in LAMMPS, 4 melts to a run, 4 runs (401 to 402 atoms): 3,712 to 3,845 s each on 4 vCPUs (AMD EPYC).", "a learned potential's quench of 6 small cells in LAMMPS (80 atoms): 213 s on 4 vCPUs (AMD EPYC).", "r²SCAN relaxation, 6 runs (80 to 81 atoms): 29 to 104 s each on 16 vCPUs (AMD EPYC, Intel Xeon).", "r²SCAN single point, 6 runs (80 to 81 atoms): 7 to 15 s each on 16 vCPUs (AMD EPYC, Intel Xeon).", "HSE06 single point, 6 runs (80 to 81 atoms): 13 to 20 s each on 16 vCPUs (AMD EPYC, Intel Xeon)."]}